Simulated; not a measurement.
{"series": "Adsorption of NHx on hydroxylated bixbyite In₂O₃(111), with 3.4 bridging OH per nm²", "what_changes": "the number of H", "about": "These values are gathered from the members' own records, and the series may have further members that aren't given here. A pair of members is compared in the methods that have both. The methods disagree on it if two put it in opposite orders, each by more than any stated margin, and it's otherwise too close to tell if one is within that margin. Signs are counted likewise. A percentage is null where the mean size is within the margin. Agreement between methods doesn't show that they're right.", "quantities": [{"quantity": "adsorption energy, in eV", "methods_and_checks": ["Plane-wave PAW DFT, with one adsorbate in a periodic slab's cell. A learned potential proposed the poses, r²SCAN+rVV10 relaxed the best, and the other functionals took its lowest structure, which they relaxed again on metals and left as it was elsewhere, so another form may be lower in them. Each value is for the lowest structure found in which the adsorbate stays whole, counted from the clean slab and the free adsorbate, and is negative for binding. A member that reacted in every start, or in effect in its lowest structure, is missing. Reactions weren't searched for and no barrier was calculated, so a member with no remark on a lower product may be only metastable too. Members can also differ in their cell, as each one's coverage shows, and unlike surfaces in their slab's thickness and in how fully they're ended."], "members": [{"member": "N", "note": "0.6 per nm²; N bonded to the surface's O at 1.32 Å, with 2 In–O bonds of the slab opened; its class is unchecked against measurements; its own record has a doubt", "r²SCAN+rVV10": -2.1, "rev-vdW-DF2": -2.39, "RPBE-D3": -2.13, "HSE06-D3": -2.21}, {"member": "NH2", "note": "0.6 per nm²; N bonded to the surface's O at 1.43 Å, with 1 In–O bond of the slab opened; on a denser k-mesh than usual; this state may have a partly filled band, so its energy may depend more than usual on the coverage; its class is unchecked against measurements; its own record has a doubt", "r²SCAN+rVV10": -0.93, "rev-vdW-DF2": -1.36, "RPBE-D3": -1.04}, {"member": "NH3", "note": "0.6 per nm²; N bonded to the surface's In at 2.29 Å, hydrogen-bonded; its class is unchecked against measurements", "r²SCAN+rVV10": -1.12, "rev-vdW-DF2": -0.99, "RPBE-D3": -0.89, "HSE06-D3": -1.1, "ωB97M-V": -1.08}], "agreement": {"margin": 0.05, "all methods": {"on_each_member's_sign": {"agree": 3, "disagree": 0}, "on_each_pair's_order": {"agree": 2, "disagree": 1}}, "rev-vdW-DF2 against r²SCAN+rVV10": {"on_each_member's_sign": {"agree": 3, "disagree": 0}, "on_each_pair's_order": {"agree": 2, "disagree": 1}, "mean_difference": -0.197, "mean_absolute_difference_as_percent_of_the_mean_size": 20.5, "mean_absolute_difference_in_changes_between_members_as_percent_of_their_mean_size": 47.9}, "RPBE-D3 against r²SCAN+rVV10": {"on_each_member's_sign": {"agree": 3, "disagree": 0}, "on_each_pair's_order": {"agree": 2, "disagree": 1}, "mean_difference": 0.03, "mean_absolute_difference_as_percent_of_the_mean_size": 8.9, "mean_absolute_difference_in_changes_between_members_as_percent_of_their_mean_size": 29.1}, "HSE06-D3 against r²SCAN+rVV10": {"on_each_member's_sign": {"agree": 2, "disagree": 0}, "on_each_pair's_order": {"agree": 1, "disagree": 0}, "mean_difference": -0.045, "mean_absolute_difference_as_percent_of_the_mean_size": 4.0, "mean_absolute_difference_in_changes_between_members_as_percent_of_their_mean_size": 13.3}}}]}